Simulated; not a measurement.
{"series": "Ordered monolayers: R = octadecyl; bare tetragonal SrTiO₃(001), SrO-ended; 3.30 molecules per nm²", "what_changes": "the head", "about": "These values are gathered from the members' own records, and the series may have further members that aren't given here. A pair of members is compared in the methods that have both. The methods disagree on it if two put it in opposite orders, each by more than any stated margin, and it's otherwise too close to tell if one is within that margin. Signs are counted likewise. A percentage is null where the mean size is within the margin. Agreement between methods doesn't show that they're right.", "quantities": [{"quantity": "the energy of the equation, per molecule, in eV", "methods_and_checks": ["Plane-wave PAW DFT in VASP 6.6.1, at 0 K with no vibrations. rev-vdW-DF2 relaxed the structures, and r²SCAN+rVV10, optB88-vdW and BEEF-vdW are single points on those. This slab is thin: with four more planes, one layer's change of work function grew by 0.29 eV (12%), and the energy moved by at most 0.05 eV (4%). These calculations missed our marks against measured monolayers, as their changes of work function are off by 69 to 87%, mostly too negative, and their energies are unchecked. A second, harder search of 55 random layers found a packing over 0.1 eV lower for 3 of them, by up to 0.3 eV (16%). It moved their changes of work function, which depend strongly on the packing, by about 0.14 eV (12%) on average, and by up to 1.6 eV."], "members": [{"member": "R–COOH → RCOO* + H*", "rev-vdW-DF2": -3.69, "r²SCAN+rVV10": -3.91, "optB88-vdW": -4.48, "BEEF-vdW": -3.29}, {"member": "R–NH₂ → RNH₂*", "rev-vdW-DF2": -2.18, "r²SCAN+rVV10": -2.28, "optB88-vdW": -2.84, "BEEF-vdW": -1.71}, {"member": "R–OH → RO* + H*", "rev-vdW-DF2": -2.75, "r²SCAN+rVV10": -2.88, "optB88-vdW": -3.43, "BEEF-vdW": -2.28}, {"member": "R–PO(OH)₂ → RPO₃H* + H*", "note": "Protons moved as it relaxed. In each cell the molecules have given 2 to the face, where by the equation they give 1. The values are of the relaxed structure. One of the face's Sr has moved by 2.2 Å under the layer, and the values include that change of the face.", "rev-vdW-DF2": -4.56, "r²SCAN+rVV10": -4.8, "optB88-vdW": -5.39, "BEEF-vdW": -4.17}, {"member": "R–SH → RS* + H*", "rev-vdW-DF2": -2.76, "r²SCAN+rVV10": -2.92, "optB88-vdW": -3.42, "BEEF-vdW": -2.37}, {"member": "R–SO₃H → RSO₃* + H*", "rev-vdW-DF2": -4.24, "r²SCAN+rVV10": -4.48, "optB88-vdW": -5.04, "BEEF-vdW": -3.92}], "agreement": {"margin": 0.1, "all methods": {"on_each_member's_sign": {"agree": 6, "disagree": 0}, "on_each_pair's_order": {"agree": 14, "disagree": 0, "too_close_to_tell": 1}}, "r²SCAN+rVV10 against rev-vdW-DF2": {"on_each_member's_sign": {"agree": 6, "disagree": 0}, "on_each_pair's_order": {"agree": 14, "disagree": 0, "too_close_to_tell": 1}, "mean_difference": -0.182, "mean_absolute_difference_as_percent_of_the_mean_size": 5.4, "mean_absolute_difference_in_changes_between_members_as_percent_of_their_mean_size": 6.3}, "optB88-vdW against rev-vdW-DF2": {"on_each_member's_sign": {"agree": 6, "disagree": 0}, "on_each_pair's_order": {"agree": 14, "disagree": 0, "too_close_to_tell": 1}, "mean_difference": -0.737, "mean_absolute_difference_as_percent_of_the_mean_size": 21.9, "mean_absolute_difference_in_changes_between_members_as_percent_of_their_mean_size": 8.0}, "BEEF-vdW against rev-vdW-DF2": {"on_each_member's_sign": {"agree": 6, "disagree": 0}, "on_each_pair's_order": {"agree": 14, "disagree": 0, "too_close_to_tell": 1}, "mean_difference": 0.407, "mean_absolute_difference_as_percent_of_the_mean_size": 12.1, "mean_absolute_difference_in_changes_between_members_as_percent_of_their_mean_size": 5.8}}}, {"quantity": "the change of work function, in eV", "methods_and_checks": ["Plane-wave PAW DFT in VASP 6.6.1, at 0 K with no vibrations. rev-vdW-DF2 relaxed the structures, and r²SCAN+rVV10, optB88-vdW and BEEF-vdW are single points on those. This slab is thin: with four more planes, one layer's change of work function grew by 0.29 eV (12%), and the energy moved by at most 0.05 eV (4%). These calculations missed our marks against measured monolayers, as their changes of work function are off by 69 to 87%, mostly too negative, and their energies are unchecked. A second, harder search of 55 random layers found a packing over 0.1 eV lower for 3 of them, by up to 0.3 eV (16%). It moved their changes of work function, which depend strongly on the packing, by about 0.14 eV (12%) on average, and by up to 1.6 eV."], "members": [{"member": "R–COOH → RCOO* + H*", "rev-vdW-DF2": 1.49, "r²SCAN+rVV10": 1.64, "optB88-vdW": 1.52, "BEEF-vdW": 1.6}, {"member": "R–NH₂ → RNH₂*", "rev-vdW-DF2": 0.18, "r²SCAN+rVV10": 0.27, "optB88-vdW": 0.19, "BEEF-vdW": 0.18}, {"member": "R–OH → RO* + H*", "rev-vdW-DF2": 1.18, "r²SCAN+rVV10": 1.34, "optB88-vdW": 1.2, "BEEF-vdW": 1.26}, {"member": "R–PO(OH)₂ → RPO₃H* + H*", "note": "Protons moved as it relaxed. In each cell the molecules have given 2 to the face, where by the equation they give 1. The values are of the relaxed structure. One of the face's Sr has moved by 2.2 Å under the layer, and the values include that change of the face.", "rev-vdW-DF2": 1.54, "r²SCAN+rVV10": 1.7, "optB88-vdW": 1.57, "BEEF-vdW": 1.69}, {"member": "R–SH → RS* + H*", "rev-vdW-DF2": 2.4, "r²SCAN+rVV10": 2.59, "optB88-vdW": 2.44, "BEEF-vdW": 2.53}, {"member": "R–SO₃H → RSO₃* + H*", "rev-vdW-DF2": 1.18, "r²SCAN+rVV10": 1.34, "optB88-vdW": 1.2, "BEEF-vdW": 1.29}], "agreement": {"margin": 0.3, "all methods": {"on_each_member's_sign": {"agree": 5, "disagree": 0, "too_close_to_tell": 1}, "on_each_pair's_order": {"agree": 11, "disagree": 0, "too_close_to_tell": 4}}, "r²SCAN+rVV10 against rev-vdW-DF2": {"on_each_member's_sign": {"agree": 5, "disagree": 0, "too_close_to_tell": 1}, "on_each_pair's_order": {"agree": 11, "disagree": 0, "too_close_to_tell": 4}, "mean_difference": 0.152, "mean_absolute_difference_as_percent_of_the_mean_size": 11.4, "mean_absolute_difference_in_changes_between_members_as_percent_of_their_mean_size": 4.2}, "optB88-vdW against rev-vdW-DF2": {"on_each_member's_sign": {"agree": 5, "disagree": 0, "too_close_to_tell": 1}, "on_each_pair's_order": {"agree": 13, "disagree": 0, "too_close_to_tell": 2}, "mean_difference": 0.025, "mean_absolute_difference_as_percent_of_the_mean_size": 1.9, "mean_absolute_difference_in_changes_between_members_as_percent_of_their_mean_size": 1.5}, "BEEF-vdW against rev-vdW-DF2": {"on_each_member's_sign": {"agree": 5, "disagree": 0, "too_close_to_tell": 1}, "on_each_pair's_order": {"agree": 13, "disagree": 0, "too_close_to_tell": 2}, "mean_difference": 0.0967, "mean_absolute_difference_as_percent_of_the_mean_size": 7.3, "mean_absolute_difference_in_changes_between_members_as_percent_of_their_mean_size": 7.2}}}]}